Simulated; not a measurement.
{"material": "amorphous Si₆₀Sr₄₀ oxynitride with 8% N", "family": "silicate, aluminate and oxynitride glasses", "design": {"Al": 0, "Mg": 0, "Sr": 40, "La": 0, "Y": 0, "Sc": 0, "Ta": 0, "Ti": 0, "nitrogen": 8}, "nominal_atomic_percent": {"Si": 23.64, "Sr": 15.76, "O": 55.76, "N": 4.85}, "method": "One small cell of this glass, which a learned potential quenched from the melt. r²SCAN in the DFT code relaxed the atoms without spin, in a cell whose volume the potential had set, and HSE06 was run on the result. A gap lies between a cell's highest filled and lowest empty levels at Γ, so tail and defect states count. The formation energy is from the elements' crystals and O₂ and N₂ molecules, with no correction. The quench is many orders of magnitude faster than any real melt's, and the glass has no hydrogen or pores, so a deposited film may be denser or lighter. This composition may crystallise, unmix or lose nitrogen when it is really melted.", "check_against_measurements": "None of these values has been checked against measurements.", "atoms_in_the_cell": {"N": 4, "O": 45, "Si": 19, "Sr": 13}, "shows_crystalline_order": false, "formation_energy_ev_per_atom": -2.936, "r2scan_gap_ev": 3.748, "hse06_gap_ev": 4.702, "relaxation": {"converged": true, "steps": 7, "energy_change_ev": -0.102, "largest_force_left_ev_per_angstrom": 0.029}, "structure_from_the_learned_potential": {"cubic_cell_side_angstrom": 10.665, "positions_angstrom": {"N": [[8.603, 2.286, 0.231], [3.183, 3.702, 9.511], [0.2, 3.976, 9.574], [5.805, 2.252, 1.317]], "O": [[5.551, 3.765, 3.943], [3.145, 4.808, 3.025], [10.326, 6.047, 7.744], [6.976, 8.9, 4.284], [2.768, 8.682, 0.009], [9.522, 6.628, 3.229], [7.971, 4.898, 4.634], [7.609, 3.946, 2.257], [9.173, 10.462, 9.653], [4.961, 7.896, 6.953], [2.787, 0.589, 2.876], [7.473, 9.013, 6.955], [2.548, 1.335, 8.162], [1.78, 4.809, 7.46], [8.715, 7.27, 5.656], [0.699, 1.739, 0.537], [0.704, 10.533, 6.612], [9.272, 9.837, 5.061], [0.058, 1.365, 4.589], [4.212, 5.416, 5.445], [1.653, 7.149, 6.055], [2.196, 6.127, 9.734], [5.724, 5.937, 9.945], [8.47, 5.295, 9.205], [3.663, 9.741, 4.863], [4.774, 10.223, 1.373], [7.389, 1.415, 8.445], [3.098, 8.582, 2.612], [0.576, 7.253, 0.842], [4.213, 1.109, 10.089], [6.182, 6.09, 2.878], [7.655, 7.661, 0.419], [6.465, 1.486, 5.952], [1.068, 9.546, 4.096], [5.368, 10.453, 7.684], [6.23, 8.434, 9.173], [9.575, 3.525, 7.205], [5.037, 7.758, 0.927], [3.206, 2.902, 4.833], [4.997, 2.432, 7.976], [0.86, 8.38, 9.039], [6.814, 0.212, 0.007], [10.435, 3.89, 1.64], [10.607, 5.345, 5.267], [7.825, 1.313, 2.835]], "Si": [[10.315, 2.943, 0.319], [1.524, 7.57, 10.259], [8.08, 8.776, 5.427], [8.088, 0.953, 9.86], [7.481, 2.379, 1.648], [3.951, 4.268, 4.364], [6.79, 4.75, 3.445], [6.074, 1.281, 7.48], [1.796, 4.585, 9.196], [9.192, 6.048, 4.672], [6.193, 7.376, 10.449], [3.894, 8.857, 1.178], [9.661, 4.599, 8.406], [0.126, 10.488, 5.123], [0.824, 5.921, 6.608], [5.962, 8.926, 7.649], [2.636, 9.885, 3.645], [5.37, 0.868, 0.522], [3.662, 2.176, 8.963]], "Sr": [[4.65, 4.584, 0.973], [1.336, 2.453, 6.479], [8.542, 2.387, 5.237], [1.303, 6.68, 3.169], [9.036, 7.985, 8.839], [4.931, 7.553, 4.447], [5.092, 1.202, 3.935], [1.47, 2.525, 2.801], [4.659, 5.333, 7.818], [9.045, 5.738, 0.974], [0.907, 0.122, 9.512], [7.898, 9.507, 2.084], [2.665, 9.133, 7.049]]}}, "structure_relaxed_by_dft": {"cubic_cell_side_angstrom": 10.665, "positions_angstrom": {"N": [[8.591, 2.278, 0.253], [3.189, 3.703, 9.508], [0.186, 3.971, 9.569], [5.768, 2.268, 1.333]], "O": [[5.558, 3.764, 3.934], [3.18, 4.882, 3.033], [10.344, 6.054, 7.746], [6.996, 8.878, 4.264], [2.776, 8.651, 0.011], [9.535, 6.63, 3.235], [7.978, 4.889, 4.623], [7.594, 3.95, 2.244], [9.161, 10.468, 9.662], [4.969, 7.897, 6.969], [2.792, 0.595, 2.928], [7.47, 9.017, 6.938], [2.525, 1.332, 8.159], [1.78, 4.774, 7.426], [8.699, 7.242, 5.658], [0.677, 1.721, 0.512], [0.721, 10.499, 6.607], [9.289, 9.797, 5.068], [0.054, 1.33, 4.581], [4.254, 5.406, 5.469], [1.665, 7.122, 6.036], [2.18, 6.119, 9.697], [5.735, 5.973, 9.967], [8.482, 5.343, 9.218], [3.651, 9.711, 4.894], [4.716, 10.269, 1.359], [7.385, 1.424, 8.458], [3.115, 8.594, 2.618], [0.592, 7.235, 0.841], [4.196, 1.122, 10.078], [6.201, 6.092, 2.897], [7.674, 7.689, 0.433], [6.474, 1.493, 5.961], [1.074, 9.521, 4.089], [5.379, 10.454, 7.683], [6.26, 8.457, 9.176], [9.539, 3.529, 7.213], [5.067, 7.802, 0.943], [3.194, 2.931, 4.795], [4.976, 2.421, 7.955], [0.867, 8.377, 9.039], [6.796, 0.217, 0.024], [10.43, 3.873, 1.637], [10.609, 5.344, 5.258], [7.798, 1.327, 2.854]], "Si": [[10.308, 2.934, 0.324], [1.526, 7.55, 10.249], [8.081, 8.753, 5.42], [8.069, 0.953, 9.876], [7.457, 2.382, 1.659], [3.959, 4.292, 4.362], [6.791, 4.746, 3.438], [6.081, 1.285, 7.484], [1.783, 4.565, 9.175], [9.194, 6.036, 4.665], [6.217, 7.409, 10.461], [3.895, 8.874, 1.172], [9.642, 4.612, 8.406], [0.134, 10.462, 5.122], [0.828, 5.911, 6.606], [5.969, 8.932, 7.657], [2.64, 9.881, 3.663], [5.352, 0.89, 0.511], [3.645, 2.174, 8.944]], "Sr": [[4.651, 4.612, 0.971], [1.333, 2.434, 6.455], [8.539, 2.39, 5.229], [1.297, 6.706, 3.177], [9.042, 7.978, 8.818], [4.94, 7.533, 4.46], [5.066, 1.235, 3.962], [1.46, 2.515, 2.765], [4.691, 5.301, 7.838], [9.035, 5.728, 0.976], [0.88, 0.125, 9.494], [7.971, 9.546, 2.085], [2.657, 9.089, 7.068]]}}, "run_times": ["a learned potential's quench at 7 K/ps in LAMMPS, 4 melts to a run, 4 runs (399 to 401 atoms): 2,078 to 3,689 s each on 4 vCPUs (AMD EPYC, Intel Xeon).", "a learned potential's quench of 6 small cells in LAMMPS (81 atoms): 128 s on 4 vCPUs (AMD EPYC).", "r²SCAN relaxation, 6 runs (79 to 81 atoms): 42 to 92 s each on 16 vCPUs (Intel Xeon).", "r²SCAN single point, 6 runs (79 to 81 atoms): 9 to 19 s each on 16 vCPUs (Intel Xeon).", "HSE06 single point, 6 runs (79 to 81 atoms): 11 to 42 s each on 16 vCPUs (AMD EPYC, Intel Xeon)."]}